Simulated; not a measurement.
{"film": "amorphous In–Ga–Zn oxide (In:Ga:Zn = 2:3:1)", "defect": "an added O₂ molecule", "series": "O₂ molecules in amorphous In–Ga–Zn oxide (In:Ga:Zn = 2:3:1), from site to site", "method": "Plane-wave PAW DFT in our DFT code, at the one k-point (¼, ¼, ¼) and at the film's own fixed lattice. r²SCAN found the structures, with the middle of a smooth cutoff at 330 eV in the searches and then at 540 eV. HSE06, DD-PBE0 and HISS are single points at those structures, at 510 eV. DD-PBE0 has 1/ε∞ = 0.282 of exact exchange, by the film's calculated ε∞, and HISS is a double range-separated hybrid. An even number of electrons was relaxed without spin, and then tested for a lower magnetic state in r²SCAN, but not in the hybrids. \"HSE06, relaxed\" is no single point, but has each structure converged again in HSE06. At each charge DFT relaxed starting structures about the site. Where a first round of those gave a form of the wanted sort, with an even number of electrons, a learned potential proposed more. The lowest form of that sort was taken, which needn't be the lowest in the cell. Where hops were searched, it then settled, step by step, into any lower minimum that it reaches with its charge kept, either over less than 0.2 eV or, if that minimum is no hop away, by a way no higher than its lowest hop. The film wasn't annealed about it. The two added O stay bonded: as a molecule at 0, a superoxide at −1 and a peroxide at −2. Unlike other even forms, the molecule was relaxed with spin, as a triplet, and has to keep at least 1.4 of its spin of 2 on its own atoms. Two separate added O may lie lower, and so may the charge −4, as two oxide ions. The first starts lay within about 3.5 Å of the chosen O, and were followed wherever they relaxed to. No dispersion correction was added, which would lower a molecule's energy in the film. Its turning and rattling are treated as harmonic vibrations, which is crude in a wide void. A hop moves the defect by over 1.5 Å, or changes which anions are bonded to each other. It keeps its charge all the way, and in r²SCAN has a barrier back of at least 0.15 eV. Ways on which the charge leaves for a band weren't aimed at, and don't count. A hop may only cross the void that it's in, and leaving that can take several times as much, so the lowest doesn't show how mobile it is. It starts beside its cell's widest void, so the barriers to leaving that are probably higher than those between narrower places. Only the triplet's moves to other voids were aimed at, and at most sites only to those in which the molecule has at least 1.6 of its spin. That shuts out narrow voids, and any where it shares its spin with the film's O. A way counts if it keeps 1.4 at every minimum, though it may have less at a saddle. Splitting, or bonding to the film's O as a singlet, may be easier. A hop's barrier is r²SCAN's highest saddle over the start, with no zero-point energy or correction for images. Where it has several, those within 0.1 eV of that one were tested too, and some lower ones, as where its prefactor is large. Its rate adds the waiting time over any of them that lengthens the wait by a quarter or more in some method. An untested one may still be the slowest. A rate is along that one way, and counts no time in any minimum but the start. A hop's end may fall further. A single hop may be undone, so these aren't the activation energies of diffusion. Climbing-image nudged elastic bands (NEBs) ran towards the likeliest neighbouring minima. A saddle was sought at each hump, and any that converged was relaxed down both sides, until saddles, or NEBs with no hump, joined the two ends, or a few rounds had run. The lowest hops found are given, with each sort of end in turn. Rates are from harmonic transition-state theory with quantum modes and no thermal expansion, times Skodje and Truhlar's tunnelling factor for a parabolic barrier. A prefactor is one saddle's rate divided by exp(−barrier/kT), so it includes the zero-point energy, which the barrier leaves out. Every method's rate has r²SCAN's prefactor, in which any other mode within 15 cm⁻¹ of zero counts as 15. The modes are the whole cell's, at the lower cutoff. Structures and charges are r²SCAN's. A way that was still unjoined after a few rounds of NEBs was dropped, unless those put it under every joined hop, in which case more were run. In, Ga and Zn count as bonded to O, F or N within 2.65, 2.35 and 2.5 Å, and to Cl within 0.35 more. Two anions are bonded within 2.1 Å, or 2.3 with Cl. A metal's count of O leaves out an added O₂. Its bond to O is broken or made if it passes that length by 0.15 Å on both sides.", "film's_making": "The film is modelled by 8 cubic, periodic and stoichiometric cells of 174 atoms, with no surface and no hydrogen of their own. A learned potential cooled each from a melt, at 10 K/ps from 1,900 to 700 K, at no pressure. r²SCAN relaxed the cells to zero pressure, though a cube keeps a shear stress of about 1 GPa, and aged them: it put a vacancy (neutral, and +2) or a proton at each O, or a hydride beside each metal atom, relaxed, undid that and relaxed again, and kept any form that was over 0.04 eV lower with no O–O or metal–metal bond. A wider search can still find lower ones. A sputtered or ALD film isn't made so, and its structure may differ.", "known_errors": "At 14 sites of seven such defects in two compositions, r²SCAN's search was repeated with about twice the starts and paths. Two, of F and Cl in an O's place, found lower starts and hadn't ended. Of the others' 14 lowest barriers, eight stayed within 0.05 eV, and six fell, by 3 to 23%, so a lower hop is often missed. Converged again in cells four times as large, in r²SCAN at the lower cutoff, 13 barriers moved by 0.06 eV (root mean square; 4% of their mean), and one of them by about 20%. Another, which moves 26 atoms, didn't converge there. At the same structures, 94 r²SCAN barriers, none of them O₂'s, differed in VASP by 0.05 eV (root mean square; 4% of their mean), and the oxide ion's by 9%. Against the RPA at the same structures, 131 barriers of F, Cl, N₂ and the oxide ion differed by 8% in r²SCAN, 4% in HSE06, 5% in DD-PBE0 and 14% in HISS (root mean squares, over their mean of 1.3 eV). These defects' prefactors weren't tested, and nor was the harmonic approximation.", "lab_check": "We know of no measured barrier or rate that is surely this defect's, so these values are unchecked.", "cell": {"atoms": "In24 Ga36 Zn12 O102", "side_Å": 12.95, "film's_density_g/cm³": 5.81}, "site": "cell 5, site 73, an O that was chosen beside its cell's widest void", "charges": [{"charge": "0", "start": {"it_is": "a triplet O₂ molecule", "bonds": ["O–O at 1.209 Å"], "its_anions": [{"atom": "O", "its_metals_(and_how_many_O_each_has)": "none", "Bader_charge_e": -0.06, "spin": 0.92}, {"atom": "O", "its_metals_(and_how_many_O_each_has)": "none", "Bader_charge_e": -0.07, "spin": 0.88}]}, "other_charges'_lowest_forms,_with_electrons_at_the_conduction_edge": {"−1": {"away_Å": 0.8, "over_this_start,_with_that_move_but_no_barrier_eV": {"r²SCAN": -0.35, "HSE06": -0.6, "DD-PBE0": -1.04, "HISS": -1.07, "HSE06, relaxed": -0.63}}, "−2": {"away_Å": 2.3, "over_this_start,_with_that_move_but_no_barrier_eV": {"r²SCAN": -0.8, "HSE06": -1.26, "DD-PBE0": -2.13, "HISS": -2.2, "HSE06, relaxed": -1.33}}}, "search": "12 relaxations at neighbouring places, 17 NEBs and 19 saddles, some of which may be the same", "hops": "None with a converged saddle, and its charge and spin kept all the way, was found within about 3.5 eV, which doesn't show that there is none.", "notes": ["In r²SCAN, HSE06, DD-PBE0, HISS and relaxed HSE06, another charge's lowest form lies under this one, so it may sooner change its charge in a film that has free electrons. Doing so in place may take more."]}], "note_on_the_runs": "A run of rough relaxations has up to four, with the time of all and the steps of the longest.", "run_times": ["rough r²SCAN relaxations of a search, in our DFT code, 3 runs (176 atoms): 700 to 1,964 s each on 8 vCPUs (AMD EPYC, AMD EPYC 9755, Intel Xeon).", "rough r²SCAN bands, with their saddles and descents, in our DFT code, 17 runs (176 atoms): 314 to 10,033 s each on 8 vCPUs (AMD EPYC, AMD EPYC 9755, Intel Xeon, Intel Xeon 6975P-C)."]}